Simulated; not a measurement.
{"formula": "RbTcO2F4", "space_group": "P-42_1m", "property": "orbital make-up of the electronic states", "method": {"name": "r²SCAN+rVV10, with Löwdin's projections of the states", "program": "our DFT code", "known_error": "In our tests on 61 crystals, our DFT code and VASP agreed within 0.05 eV on a centre and 1 point on a share nine times in ten, but another choice of orbitals often changes a share by 10 to 60% of itself, and typically moves a centre by 0.1 eV, or by 0.3 for an early metal's d and 0.7 for a metal's p."}, "notes": ["Our DFT code projects the states on free atoms' orbitals, made orthogonal by Löwdin's method, and our own script averages over energy, so counts and shares are approximate.", "A shell's centre is the mean energy of the middle 80% of its filled states, over all its element's atoms, and its marks are the means around their 10% and 90% points. Its count includes its share of the bonds, so a formally empty shell has one too.", "What a shell has below the lowest energy that is counted, as in the 2s bands of N, O and F, is left out, so its count can be short.", "Energies are from the valence-band top, and states are counted down to −12 eV, or −17 for Rb 4p. A shell may have gaps between its marks, so its centre is a mean and needn't be a level. Weight in a distant band can pull a mark far out, and the centre too.", "The shares of the highest filled and the lowest empty state are means over any states that are degenerate with them. Those within 0.3 eV can differ, since a flatter band nearby can outweigh that state.", "The rest of the states lies in shells that aren't named, such as most elements' outer s, or in no orbital, as between the atoms. Most metals' empty p shells aren't projected on, so their neighbours' counts and shares take in part of that weight.", "These states are calculated without spin–orbit coupling, which would split Rb 4p.", "The remaining notes are on the crystal's structure and ground state.", "The gap of a halide in r²SCAN+rVV10 is typically 25 to 35% too narrow, by our tests."], "structure": {"cell": {"a": 5.602, "c": 9.57}, "sites": [["Rb", "2c", 0, 0.5, 0.109], ["Tc", "2c", 0, 0.5, 0.6843], ["O", "4e", 0.1657, 0.6657, 0.5772], ["F", "4e", 0.157, 0.657, 0.848], ["F", "4e", 0.2667, 0.7667, 0.2848]], "relaxed_in": "r²SCAN+rVV10", "starting_structure": "a guess, made by putting other elements into another crystal's structure, and relaxing or resizing it with learned potentials"}, "values": {"filled_shells": {"Rb 4p": {"electrons_per_atom": 6.0, "centre_eV": -6.73, "lower_mark_eV": -6.8, "upper_mark_eV": -6.0}, "Tc 4d": {"electrons_per_atom": 4.0, "centre_eV": -4.47, "lower_mark_eV": -5.0, "upper_mark_eV": -3.5}, "O 2p": {"electrons_per_atom": 4.4, "centre_eV": -1.97, "lower_mark_eV": -4.6, "upper_mark_eV": -0.3}, "F 2p": {"electrons_per_atom": 5.6, "centre_eV": -1.85, "lower_mark_eV": -4.5, "upper_mark_eV": -0.6}}, "shares_within_0.3_eV_of_the_valence_band_top_percent": {"O 2p": 55, "F 2p": 44, "the rest": 1}, "shares_within_0.3_eV_of_the_conduction_band_bottom_percent": {"Tc 4d": 54, "O 2p": 29, "F 2p": 16, "the rest": 2}, "shares_of_the_highest_filled_state_percent": {"O 2p": 51, "F 2p": 48, "the rest": 1}, "shares_of_the_lowest_empty_state_percent": {"Tc 4d": 54, "O 2p": 27, "F 2p": 17, "the rest": 2}}, "ground_state": {"method": "r²SCAN+rVV10", "program": "our DFT code", "energy_above_hull_meV_per_atom": 12, "magnetic_order": "none"}, "notes_on_the_results": {"notes": ["The highest energy at which Rb 4p holds most of the states is −6.61 eV, and the next band begins 1.45 eV above that."]}, "run_times": {"this_property": ["Our DFT code, r²SCAN+rVV10 single point with density of states (16 atoms, 75 k-points, 600-point k-mesh for the density of states): 26 s on 16 vCPUs (AMD EPYC)."]}}